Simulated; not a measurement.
{"material": "P6₃/mmc BN(0001) on I4₁/amd HfSiO₄(101)", "family": "junctions of semiconductors and insulators", "design": {"substrate": "HfSiO4", "film": "BN", "fit": 1}, "method": "One abrupt interface between two stoichiometric slabs in vacuum, at 0 K, with the film strained to the substrate. Indices are on the axes of each space group's standard setting. Each crystal was relaxed beforehand in r²SCAN+rVV10 in VASP. The learned potential PET-MAD ranked its faces and endings, and with D3 chose the arrangement, and but for magnetic metals and some other magnets set the film's thinning and inner displacements and each slab's far face, which DFT holds as they are. r²SCAN+rVV10 in our DFT code (PAW, 480 eV, dipole correction) relaxed up to 6 Å on each side of the interface, and the same atoms of each slab alone, for up to three pairs of endings. The values are those of the pair with the highest work of separation less the cost of its two cuts, which is the potential's less what the bare slabs gain in DFT. Band edges are those of the unstrained bulk crystals in HSE06, plus any spin–orbit shift from r²SCAN in VASP, lined up by the atoms' potentials in each slab's middle, and followed to the interface along any field there.", "check_against_measurements": {"summary": "The valence offsets were compared with published measurements on 103 pairs, whatever face was measured, and the conduction offsets on 40, many of them derived from measured gaps. They were 0.91 and 0.93 eV off (root mean square). Half of the valence offsets were within 0.38 eV, but 19 missed by over 1 eV, and the worst by 3.9 eV. Sorted afterwards, those with a face that is said to be made neutral by a partly filled plane, or with a warning of a field, did no better than predicting no change, and those with a gap of over 6 eV were about 1.2 eV off. The work and the dipole are unchecked. About a fifth of the library was added after this comparison: most of its magnets, ordered alloys and semimetals, every crystal of over 24 atoms, and those with Pr, Nd or a noble gas.", "properties": {"valence offset": {"bar": "missed, with a mean error in a change of 0.92 eV, against a bar of 0.35 and 1.76 for predicting no change", "least_change_taken_as_resolved": "0.95 eV"}, "conduction offset": {"bar": "missed, with a mean error in a change of 0.70 eV, against a bar of 0.35 and 1.42 for predicting no change", "least_change_taken_as_resolved": "0.95 eV"}}}, "warnings": ["Nothing tests how far the two crystals would react in time, or whether this interface could be grown. Other faces, endings or oxygen contents can give very different values."], "substrate": {"formula": "HfSiO4", "space_group": "I4_1/amd", "lattice_lengths_A": [6.557, 6.557, 5.963], "face": "(101)", "cells_in_the_ending": 1, "outer_planes_before_relaxing": "Hf, O₃ at 0.4 Å, SiO at 1.1 Å, SiO at 2.2 Å", "on_the_relaxed_bare_face": "each element's outermost atom lies at a depth of 0.0 Å for O, 0.2 Å for Hf and 0.8 Å for Si", "hse06_gap_eV": 7.29, "r2scan_rvv10_gap_without_spin_orbit_coupling_eV": 6.06, "spin_orbit_coupling_included": true, "bare_ionisation_energy_eV": 7.26, "bare_electron_affinity_eV": -0.03}, "film": {"formula": "BN", "space_group": "P6_3/mmc", "lattice_lengths_A": [2.502, 2.502, 6.471], "face": "(0001)", "cells_in_the_ending": 1, "outer_planes_before_relaxing": "BN, BN at 3.2 Å", "on_the_relaxed_bare_face": "each element's outermost atom lies at a depth of 0.0 Å for B and 0.0 Å for N", "note": "The lattice lengths are the unstrained crystal's, and the bare levels the strained film's.", "hse06_gap_eV": 5.52, "r2scan_rvv10_gap_without_spin_orbit_coupling_eV": 4.72, "spin_orbit_coupling_included": false, "bare_ionisation_energy_eV": 6.43, "bare_electron_affinity_eV": 0.91}, "fit": "11 cells of BN(0001) on 2 of HfSiO₄(101), with [5-4-10] along [010], in 58.1 Å² and 252 atoms; the film is strained by +1.4% and −3.9% in the plane and −0.3% along its normal", "values": {"valence_offset_eV": 0.02, "conduction_offset_eV": -1.76, "work_of_separation_J_per_m2": 0.59, "shortest_distance_across_A": 2.57, "interface_dipole_eV": -0.81, "alignment": "between types I and II, as the two valence edges are nearly level"}, "standard_errors": {}, "definitions": {"valence_offset_eV": "The film's valence edge less the substrate's.", "conduction_offset_eV": "The film's conduction edge less the substrate's.", "work_of_separation_J_per_m2": "The energy to part the interface into two relaxed slabs, with the film still strained.", "shortest_distance_across_A": "The shortest distance between an atom of the substrate and one of the film.", "interface_dipole_eV": "How far joining raises the film's levels against the substrate's, from where a common vacuum level puts them."}, "search": ["the learned potential PET-MAD, with D3's dispersion, relaxed 32 placings, and has a work of separation of 0.52 J/m² for this one", "HfSiO₄ ends, before relaxing and in one cell of its face, in Hf, O₃ at 0.4 Å, SiO at 1.1 Å, SiO at 2.2 Å", "BN ends, before relaxing and in one cell of its face, in BN, BN at 3.2 Å"], "other_endings": [], "bonding": "shortest distance across 2.57 Å (N–Hf, the film's atom first); contacts within 1.17 times their covalent radii and 0.7 Å of both atoms' shortest: N–Hf 3.4 per nm² at 2.57–2.62 Å, B–Hf 1.7 per nm² at 2.99 Å", "structure": {"cell_A": [[-3.9, 5.271, 0.0], [-7.125, -5.271, 0.0], [0.0, 0.0, 53.76]], "symbols": "Hf O O O O Si Si O O O O Hf Hf O O O O Si Si O O O O Hf Hf O O O O Si Si O O O O Hf Hf O O O O Si Si O O O O Hf Hf O O O O Si Si O O O O Hf Hf O O O O Si Si O O O O Hf Hf O O O O Si Si O O O O Hf Hf O O O O Si Si O O O O Hf Hf O O O O Si Si O O O O Hf Hf O O O O Si Si O O O O Hf B N B N B N B N B N B N B N B N B N B N B N B N B N B N B N B N B N B N B N B N B N B N B N B N B N B N B N B N B N B N B N B N B N B N B N B N B N B N B N B N B N B N B N B N B N B N B N B N B N B N B N B N B N B N B N B N B N B N B N B N B N B N B N B N B N B N", "substrate_atoms": 120, "positions_from_the_learned_potential_A": [[-8.14, -1.94, 7.14], [-9.51, -0.5, 6.97], [-7.16, -3.67, 6.97], [-2.64, 2.13, 7.43], [-6.58, -0.79, 7.79], [-5.23, 0.2, 7.71], [-2.56, 2.19, 9.01], [-8.35, -2.1, 9.16], [-5.11, 0.3, 9.39], [-3.82, 2.77, 9.82], [-2.38, 0.81, 9.82], [-6.82, -0.97, 10.11], [-4.12, 1.03, 11.18], [-7.16, -2.73, 11.53], [-8.61, -0.78, 11.53], [-5.86, -0.26, 11.79], [-2.65, 2.11, 12.28], [-8.47, -2.19, 12.3], [-5.72, -0.15, 13.41], [-4.41, 0.81, 13.43], [-8.34, -2.09, 13.92], [-1.51, 0.39, 14.2], [-3.97, 3.71, 14.2], [-2.96, 1.89, 14.51], [-7.33, -1.35, 15.61], [-3.27, 0.15, 15.92], [-4.71, 2.1, 15.92], [-1.96, 2.63, 16.21], [-5.88, -0.27, 16.7], [-4.58, 0.69, 16.72], [-8.94, -2.54, 17.82], [-7.64, -1.57, 17.84], [-4.44, 0.8, 18.33], [-3.12, 3.28, 18.61], [-1.68, 1.33, 18.61], [-6.19, -0.5, 18.92], [-3.43, 1.54, 20.02], [-6.5, -2.24, 20.33], [-7.94, -0.29, 20.33], [-5.18, 0.24, 20.62], [-1.98, 2.61, 21.11], [-7.8, -1.69, 21.13], [-5.04, 0.35, 22.23], [-3.74, 1.31, 22.25], [-7.67, -1.6, 22.75], [-0.85, 0.89, 23.0], [-3.3, 4.2, 23.0], [-2.28, 2.39, 23.35], [-6.69, -0.87, 24.43], [-2.57, 0.66, 24.72], [-4.01, 2.62, 24.74], [-8.41, -2.14, 25.13], [-5.17, 0.25, 25.39], [-3.84, 1.23, 25.54], [-8.3, -2.04, 26.79], [-6.96, -1.05, 26.77], [-3.74, 1.26, 27.12], [-9.56, -1.36, 27.52], [-8.01, -3.43, 27.56], [-5.38, 0.07, 27.42], [-6.52, 3.33, 7.14], [-3.99, -0.5, 6.97], [-5.54, 1.6, 6.97], [-8.15, 2.13, 7.43], [-1.06, -0.79, 7.79], [-10.75, 0.2, 7.71], [-4.17, -3.08, 9.01], [-2.84, -2.1, 9.16], [-6.72, -4.97, 9.39], [-5.44, -2.5, 9.82], [-7.89, 0.81, 9.82], [-1.31, -0.97, 10.11], [-5.74, -4.24, 11.18], [-5.55, 2.54, 11.53], [-3.1, -0.78, 11.53], [-0.35, -0.26, 11.79], [-8.17, 2.11, 12.28], [-2.96, -2.19, 12.3], [-4.11, 5.12, 13.41], [-6.03, -4.46, 13.43], [-2.82, -2.09, 13.92], [-7.02, 0.39, 14.2], [-5.58, -1.56, 14.2], [-4.58, -3.38, 14.51], [-1.82, -1.35, 15.61], [-8.78, 0.15, 15.92], [-6.33, -3.17, 15.92], [-3.57, -2.64, 16.21], [-4.27, 5.0, 16.7], [-6.19, -4.58, 16.72], [-3.43, -2.54, 17.82], [-2.13, -1.57, 17.84], [-6.05, -4.47, 18.33], [-4.74, -1.99, 18.61], [-7.19, 1.33, 18.61], [-0.68, -0.5, 18.92], [-5.04, -3.73, 20.02], [-4.88, 3.03, 20.33], [-2.43, -0.29, 20.33], [-6.8, -5.03, 20.62], [-7.49, 2.61, 21.11], [-2.29, -1.69, 21.13], [-6.66, -4.92, 22.23], [-5.35, -3.96, 22.25], [-6.06, 3.67, 22.74], [-6.36, 0.89, 23.01], [-4.91, -1.07, 23.0], [-3.89, -2.88, 23.35], [-5.08, 4.4, 24.42], [-8.09, 0.66, 24.73], [-5.63, -2.65, 24.74], [-6.79, 3.12, 25.12], [-6.8, -5.01, 25.38], [-5.47, -4.04, 25.54], [-6.68, 3.2, 26.78], [-1.46, -1.06, 26.75], [-5.4, -3.98, 27.13], [-4.04, -1.4, 27.52], [-6.36, 1.82, 27.54], [-7.04, -5.18, 27.42], [-4.84, 0.53, 46.79], [-3.4, 0.36, 46.79], [-3.34, 0.37, 43.48], [-4.78, 0.53, 43.48], [-4.8, 0.54, 40.16], [-3.36, 0.38, 40.16], [-3.36, 0.38, 36.93], [-4.8, 0.54, 36.93], [-4.82, 0.49, 33.61], [-3.38, 0.33, 33.58], [-3.34, 0.31, 30.01], [-4.82, 0.46, 29.93], [-4.61, 2.92, 46.79], [-3.17, 2.76, 46.79], [-3.11, 2.77, 43.48], [-4.54, 2.93, 43.48], [-4.57, 2.94, 40.16], [-3.13, 2.78, 40.16], [-3.13, 2.77, 36.93], [-4.57, 2.94, 36.93], [-4.58, 2.89, 33.59], [-3.15, 2.73, 33.6], [-3.11, 2.7, 30.18], [-4.56, 2.87, 30.16], [-2.77, -0.91, 46.79], [-5.24, 4.2, 46.79], [-5.17, 4.21, 43.48], [-2.71, -0.9, 43.48], [-2.74, -0.9, 40.16], [-5.2, 4.21, 40.16], [-5.2, 4.21, 36.93], [-2.73, -0.9, 36.93], [-2.75, -0.94, 33.59], [-5.21, 4.17, 33.58], [-5.18, 4.14, 30.08], [-2.71, -0.96, 30.14], [-9.43, -1.39, 46.79], [-8.0, -1.55, 46.79], [-7.93, -1.54, 43.48], [-9.37, -1.38, 43.48], [-9.4, -1.37, 40.16], [-7.96, -1.54, 40.16], [-7.96, -1.54, 36.93], [-9.39, -1.38, 36.93], [-9.41, -1.42, 33.62], [-7.97, -1.59, 33.65], [-7.95, -1.62, 30.43], [-9.39, -1.46, 30.42], [-0.48, 0.05, 46.79], [-10.06, -0.12, 46.79], [-10.0, -0.11, 43.48], [-0.41, 0.06, 43.48], [-0.44, 0.06, 40.16], [-10.03, -0.1, 40.16], [-10.02, -0.1, 36.93], [-0.44, 0.06, 36.93], [-0.45, 0.02, 33.61], [-10.04, -0.15, 33.63], [-9.99, -0.18, 30.27], [-0.39, -0.0, 29.88], [-2.54, 1.48, 46.79], [-1.1, 1.32, 46.79], [-1.04, 1.33, 43.48], [-2.48, 1.49, 43.48], [-2.51, 1.5, 40.16], [-1.07, 1.34, 40.16], [-1.06, 1.34, 36.93], [-2.5, 1.5, 36.93], [-2.52, 1.45, 33.59], [-1.08, 1.29, 33.61], [-1.05, 1.29, 30.1], [-2.49, 1.43, 30.08], [-7.14, -0.43, 46.79], [-5.7, -0.59, 46.79], [-5.64, -0.59, 43.48], [-7.07, -0.42, 43.48], [-7.1, -0.42, 40.16], [-5.66, -0.58, 40.16], [-5.66, -0.58, 36.93], [-7.1, -0.42, 36.93], [-7.11, -0.46, 33.65], [-5.68, -0.63, 33.64], [-5.65, -0.66, 30.32], [-7.09, -0.49, 30.38], [-9.2, 1.01, 46.79], [-7.76, 0.84, 46.79], [-7.7, 0.85, 43.48], [-9.14, 1.01, 43.48], [-9.17, 1.02, 40.16], [-7.73, 0.86, 40.16], [-7.72, 0.86, 36.93], [-9.16, 1.02, 36.93], [-9.18, 0.97, 33.65], [-7.74, 0.81, 33.65], [-7.72, 0.8, 30.39], [-9.15, 0.95, 30.41], [-7.37, -2.83, 46.79], [-5.93, -2.99, 46.79], [-5.87, -2.98, 43.48], [-7.31, -2.82, 43.48], [-7.33, -2.81, 40.16], [-5.89, -2.97, 40.16], [-5.89, -2.98, 36.93], [-7.33, -2.81, 36.93], [-7.35, -2.86, 33.64], [-5.91, -3.02, 33.66], [-5.88, -3.04, 30.43], [-7.32, -2.9, 30.42], [-6.91, 1.96, 46.79], [-5.47, 1.8, 46.79], [-5.4, 1.81, 43.48], [-6.84, 1.97, 43.48], [-6.87, 1.98, 40.16], [-5.43, 1.82, 40.16], [-5.43, 1.82, 36.93], [-6.87, 1.98, 36.93], [-6.88, 1.93, 33.63], [-5.44, 1.77, 33.6], [-5.43, 1.76, 30.14], [-6.85, 1.91, 30.38], [-5.07, -1.87, 46.79], [-3.63, -2.03, 46.79], [-3.57, -2.02, 43.48], [-5.01, -1.86, 43.48], [-5.03, -1.85, 40.16], [-3.6, -2.02, 40.16], [-3.59, -2.02, 36.93], [-5.03, -1.86, 36.93], [-5.05, -1.9, 33.64], [-3.61, -2.06, 33.63], [-3.57, -2.08, 30.31], [-5.01, -1.92, 30.46]], "relaxed_positions_A": [[-8.14, -1.94, 7.14], [-9.51, -0.5, 6.97], [-7.16, -3.67, 6.97], [-2.64, 2.13, 7.43], [-6.58, -0.79, 7.79], [-5.23, 0.2, 7.71], [-2.56, 2.19, 9.01], [-8.35, -2.1, 9.16], [-5.11, 0.3, 9.39], [-3.82, 2.77, 9.82], [-2.38, 0.81, 9.82], [-6.82, -0.97, 10.11], [-4.12, 1.03, 11.18], [-7.16, -2.73, 11.53], [-8.61, -0.78, 11.53], [-5.86, -0.26, 11.79], [-2.65, 2.11, 12.28], [-8.47, -2.19, 12.3], [-5.72, -0.15, 13.41], [-4.41, 0.81, 13.43], [-8.34, -2.09, 13.92], [-1.51, 0.39, 14.2], [-3.97, 3.71, 14.2], [-2.96, 1.89, 14.51], [-7.33, -1.35, 15.61], [-3.27, 0.15, 15.92], [-4.71, 2.1, 15.92], [-1.96, 2.63, 16.21], [-5.88, -0.27, 16.7], [-4.58, 0.69, 16.72], [-8.94, -2.54, 17.82], [-7.64, -1.57, 17.84], [-4.44, 0.8, 18.33], [-3.12, 3.28, 18.61], [-1.68, 1.33, 18.61], [-6.19, -0.5, 18.92], [-3.43, 1.54, 20.02], [-6.5, -2.24, 20.33], [-7.94, -0.29, 20.33], [-5.18, 0.24, 20.62], [-1.98, 2.61, 21.11], [-7.8, -1.69, 21.13], [-5.04, 0.35, 22.23], [-3.74, 1.31, 22.25], [-7.67, -1.6, 22.75], [-0.85, 0.89, 23.0], [-3.3, 4.2, 23.01], [-2.28, 2.39, 23.35], [-6.69, -0.87, 24.42], [-2.57, 0.66, 24.72], [-4.02, 2.62, 24.74], [-8.41, -2.14, 25.13], [-5.18, 0.25, 25.4], [-3.85, 1.23, 25.54], [-8.3, -2.04, 26.79], [-6.96, -1.05, 26.77], [-3.75, 1.27, 27.12], [-9.56, -1.36, 27.53], [-8.01, -3.43, 27.54], [-5.39, 0.08, 27.44], [-6.52, 3.33, 7.14], [-3.99, -0.5, 6.97], [-5.54, 1.6, 6.97], [-8.15, 2.13, 7.43], [-1.06, -0.79, 7.79], [-10.75, 0.2, 7.71], [-4.17, -3.08, 9.01], [-2.84, -2.1, 9.16], [-6.72, -4.97, 9.39], [-5.44, -2.5, 9.82], [-7.89, 0.81, 9.82], [-1.31, -0.97, 10.11], [-5.74, -4.24, 11.18], [-5.55, 2.54, 11.53], [-3.1, -0.78, 11.53], [-0.35, -0.26, 11.79], [-8.17, 2.11, 12.28], [-2.96, -2.19, 12.3], [-4.11, 5.12, 13.41], [-6.03, -4.46, 13.43], [-2.82, -2.09, 13.92], [-7.02, 0.39, 14.2], [-5.58, -1.56, 14.2], [-4.58, -3.38, 14.51], [-1.82, -1.35, 15.61], [-8.78, 0.15, 15.92], [-6.33, -3.17, 15.92], [-3.57, -2.64, 16.21], [-4.27, 5.0, 16.7], [-6.19, -4.58, 16.72], [-3.43, -2.54, 17.82], [-2.13, -1.57, 17.84], [-6.05, -4.47, 18.33], [-4.74, -1.99, 18.61], [-7.19, 1.33, 18.61], [-0.68, -0.5, 18.92], [-5.04, -3.73, 20.02], [-4.88, 3.03, 20.33], [-2.43, -0.29, 20.33], [-6.8, -5.03, 20.62], [-7.49, 2.61, 21.11], [-2.29, -1.69, 21.13], [-6.66, -4.92, 22.23], [-5.35, -3.96, 22.25], [-6.06, 3.67, 22.75], [-6.36, 0.89, 23.01], [-4.91, -1.07, 23.01], [-3.89, -2.88, 23.35], [-5.08, 4.4, 24.42], [-8.09, 0.66, 24.73], [-5.64, -2.65, 24.73], [-6.79, 3.12, 25.12], [-6.8, -5.01, 25.38], [-5.47, -4.04, 25.54], [-6.68, 3.21, 26.77], [-1.46, -1.06, 26.76], [-5.4, -3.98, 27.12], [-4.05, -1.4, 27.51], [-6.37, 1.83, 27.53], [-7.04, -5.18, 27.44], [-4.79, 0.51, 46.73], [-3.36, 0.34, 46.73], [-3.29, 0.35, 43.42], [-4.73, 0.52, 43.42], [-4.76, 0.52, 40.1], [-3.32, 0.36, 40.1], [-3.32, 0.36, 36.88], [-4.75, 0.52, 36.88], [-4.83, 0.49, 33.58], [-3.39, 0.32, 33.55], [-3.33, 0.3, 30.04], [-4.81, 0.45, 29.98], [-4.56, 2.9, 46.73], [-3.12, 2.74, 46.73], [-3.06, 2.75, 43.42], [-4.5, 2.91, 43.42], [-4.53, 2.92, 40.1], [-3.09, 2.76, 40.1], [-3.08, 2.75, 36.88], [-4.52, 2.92, 36.88], [-4.6, 2.88, 33.56], [-3.16, 2.72, 33.58], [-3.1, 2.69, 30.22], [-4.55, 2.85, 30.2], [-2.73, -0.93, 46.73], [-5.19, 4.18, 46.73], [-5.13, 4.19, 43.42], [-2.67, -0.92, 43.42], [-2.69, -0.92, 40.1], [-5.15, 4.19, 40.1], [-5.15, 4.19, 36.88], [-2.69, -0.92, 36.88], [-2.76, -0.95, 33.56], [-5.22, 4.16, 33.55], [-5.18, 4.12, 30.11], [-2.71, -0.98, 30.16], [-9.39, -1.41, 46.73], [-7.95, -1.57, 46.73], [-7.89, -1.56, 43.42], [-9.33, -1.4, 43.42], [-9.35, -1.39, 40.1], [-7.92, -1.56, 40.1], [-7.91, -1.56, 36.88], [-9.35, -1.4, 36.88], [-9.42, -1.43, 33.6], [-7.98, -1.59, 33.63], [-7.94, -1.63, 30.45], [-9.38, -1.47, 30.45], [-0.43, 0.03, 46.73], [-10.02, -0.13, 46.73], [-9.95, -0.13, 43.42], [-0.37, 0.04, 43.42], [-0.39, 0.04, 40.1], [-9.98, -0.12, 40.1], [-9.98, -0.12, 36.88], [-0.39, 0.04, 36.88], [-0.46, 0.01, 33.58], [-10.05, -0.15, 33.61], [-9.98, -0.19, 30.3], [-0.39, -0.02, 29.96], [-2.5, 1.46, 46.73], [-1.06, 1.3, 46.73], [-1.0, 1.31, 43.42], [-2.43, 1.47, 43.42], [-2.46, 1.48, 40.1], [-1.02, 1.32, 40.1], [-1.02, 1.32, 36.88], [-2.46, 1.48, 36.88], [-2.53, 1.45, 33.57], [-1.09, 1.28, 33.59], [-1.04, 1.28, 30.16], [-2.48, 1.42, 30.13], [-7.09, -0.45, 46.73], [-5.65, -0.61, 46.73], [-5.59, -0.61, 43.42], [-7.03, -0.44, 43.42], [-7.06, -0.44, 40.1], [-5.62, -0.6, 40.1], [-5.61, -0.6, 36.88], [-7.05, -0.44, 36.88], [-7.13, -0.47, 33.63], [-5.69, -0.63, 33.61], [-5.64, -0.67, 30.33], [-7.08, -0.5, 30.38], [-9.16, 0.99, 46.73], [-7.72, 0.82, 46.73], [-7.66, 0.83, 43.42], [-9.09, 0.99, 43.42], [-9.12, 1.0, 40.1], [-7.68, 0.84, 40.1], [-7.68, 0.84, 36.88], [-9.12, 1.0, 36.88], [-9.19, 0.97, 33.63], [-7.75, 0.8, 33.63], [-7.7, 0.78, 30.39], [-9.14, 0.94, 30.41], [-7.32, -2.85, 46.73], [-5.89, -3.01, 46.73], [-5.82, -3.0, 43.42], [-7.26, -2.84, 43.42], [-7.29, -2.83, 40.1], [-5.85, -2.99, 40.1], [-5.85, -3.0, 36.88], [-7.28, -2.83, 36.88], [-7.36, -2.87, 33.62], [-5.92, -3.03, 33.64], [-5.87, -3.06, 30.45], [-7.31, -2.91, 30.46], [-6.86, 1.94, 46.73], [-5.42, 1.78, 46.73], [-5.36, 1.79, 43.42], [-6.8, 1.95, 43.42], [-6.82, 1.96, 40.1], [-5.39, 1.8, 40.1], [-5.38, 1.8, 36.88], [-6.82, 1.96, 36.88], [-6.89, 1.93, 33.6], [-5.45, 1.76, 33.57], [-5.42, 1.75, 30.17], [-6.84, 1.9, 30.4], [-5.03, -1.89, 46.73], [-3.59, -2.05, 46.73], [-3.52, -2.04, 43.42], [-4.96, -1.88, 43.42], [-4.99, -1.87, 40.1], [-3.55, -2.04, 40.1], [-3.55, -2.04, 36.88], [-4.99, -1.87, 36.88], [-5.06, -1.91, 33.62], [-3.62, -2.07, 33.6], [-3.57, -2.1, 30.32], [-5.01, -1.93, 30.47]], "largest_force_eV_per_A": 0.012}, "run_times": ["structure search with the learned potential PET-MAD and D3 (252 atoms): 791 s on 16 vCPUs (Intel Xeon).", "r²SCAN+rVV10 potentials and edges of a bulk crystal in our DFT code, 2 runs (4 to 12 atoms): 3 to 7 s each on 16 vCPUs (AMD EPYC).", "HSE06 band edges of a bulk crystal in our DFT code, 2 runs (4 to 12 atoms): 4 to 29 s each on 16 vCPUs (AMD EPYC, Intel Xeon).", "r²SCAN+rVV10 relaxation of a slab in our DFT code, 3 runs (120 to 252 atoms): 69 to 585 s each on 16 vCPUs (Intel Xeon).", "r²SCAN+rVV10 single point of a slab in our DFT code, 3 runs (120 to 252 atoms): 42 to 489 s each on 16 vCPUs (AMD EPYC, Intel Xeon)."]}